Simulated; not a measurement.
{"material": "Pnma NiSi(001) on P-3m1 Cs₂PtC₂(10-10)", "family": "metals on semiconductors and insulators", "design": {"substrate": "Cs2PtC2", "film": "NiSi", "fit": 1}, "method": "One abrupt interface between two stoichiometric slabs in vacuum, at 0 K, with the film strained to the substrate. Indices are on the axes of each space group's standard setting. Each crystal was relaxed beforehand in r²SCAN+rVV10 in VASP. The learned potential PET-MAD ranked its faces and endings, and with D3 chose the arrangement, and but for magnetic metals and some other magnets set the film's thinning and inner displacements and each slab's far face, which DFT holds as they are. r²SCAN+rVV10 in our DFT code (PAW, 480 eV, dipole correction) relaxed up to 6 Å on each side of the interface, and the same atoms of each slab alone, for up to three pairs of endings. The values are those of the pair with the highest work of separation less the cost of its two cuts, which is the potential's less what the bare slabs gain in DFT. Band edges are those of the unstrained bulk crystals in HSE06, plus any spin–orbit shift from r²SCAN in VASP, lined up by the atoms' potentials in each slab's middle, and followed to the interface along any field there.", "check_against_measurements": {"summary": "The barriers were compared with published measurements on 249 pairs, whatever face was measured and with a pair's two barriers related by its measured gap, and were 0.45 eV off for electrons and 0.53 for holes (root mean square), with the largest misses on wide gaps. Their differences between two substrates under one metal beat predicting none, though for electrons only narrowly without the gaps of over 5 eV, but those between two metals on one substrate didn't: they were 0.44 eV off against 0.38, though 70% of those measured at 0.2 eV or more had the right sign. The works were compared with those of 62 pairs, mostly from liquid drops on ceramics or glass and then raised by 28% (the median by which the solid metals' calculated surface energies exceed their liquids' measured surface tensions), and were 0.76 J/m² too high on average, most of all on nitrides, SiC and diamond, and their differences were worse than predicting none (1.04 against 0.54 J/m²). The dipole is unchecked. Where two metals' barriers were calculated to differ by 0.65 eV or more, the measured difference was typically a third of that, so a ranking of metals is the calculation's, and may not hold in real contacts. The 25 electron barriers that were calculated at 0.6 eV or less, with 1.5 eV or more for holes, were 0.5 eV too low on average. About a fifth of the library was added after this comparison: most of its magnets, ordered alloys and semimetals, every crystal of over 24 atoms, and those with Pr, Nd or a noble gas. Eleven electron barriers with those metals, seven of them Cr's, were then 0.77 eV off, or 0.43 without Cr on BN, which was 2.2 eV too low. Three more were stopped unfinished.", "properties": {"electron barrier": {"bar": "missed, with an error in a change of substrate of 0.63 eV, against a bar of 0.40 and 1.31 for predicting no change", "least_change_taken_as_resolved": "0.65 eV"}, "hole barrier": {"bar": "missed, with an error in a change of substrate of 0.80 eV, against a bar of 0.40 and 1.71 for predicting no change", "least_change_taken_as_resolved": "0.8 eV"}}, "failed": {"a barrier's change between two metals on one substrate": "an error of 0.44 eV, against a bar of 0.40 and 0.38 for predicting no change", "work of separation": "an error in a change of 1.04 J/m², against a bar of 0.45 and 0.54 for predicting no change"}}, "known_limit": "Against measurements of liquid metals on crystals with a gap, this method's works of separation did worse than predicting no change. They are those of ideal, clean faces, and can be many times the measured ones, above all on diamond, SiC and nitrides.", "warnings": ["Nothing tests how far the two crystals would react in time, or whether this interface could be grown. Other faces, endings or oxygen contents can give very different values."], "substrate": {"formula": "Cs2PtC2", "space_group": "P-3m1", "lattice_lengths_A": [5.638, 5.638, 5.199], "face": "(10-10)", "cells_in_the_ending": 1, "outer_planes_before_relaxing": "Cs, PtC₂ at 1.6 Å", "on_the_relaxed_bare_face": "each element's outermost atom lies at a depth of 0.0 Å for Cs, 1.5 Å for C and 1.5 Å for Pt", "hse06_gap_eV": 1.51, "r2scan_rvv10_gap_without_spin_orbit_coupling_eV": 1.31, "spin_orbit_coupling_included": true, "bare_ionisation_energy_eV": 1.83, "bare_electron_affinity_eV": 0.32}, "film": {"formula": "NiSi", "space_group": "Pnma", "lattice_lengths_A": [5.109, 3.329, 5.567], "face": "(001)", "cells_in_the_ending": 1, "outer_planes_before_relaxing": "Si, Ni at 0.6 Å, Ni at 1.3 Å, Si at 1.9 Å", "on_the_relaxed_bare_face": "each element's outermost atom lies at a depth of 0.0 Å for Si and 0.6 Å for Ni", "note": "The lattice lengths are the unstrained crystal's, and the bare levels the strained film's.", "bare_work_function_eV": 4.54}, "fit": "5 cells of NiSi(001) on 3 of Cs₂PtC₂(10-10), with [100] along [0001], in 87.9 Å² and 175 atoms; the film is strained by +1.8% and +1.6% in the plane and −2.1% along its normal", "values": {"electron_barrier_eV": 1.22, "hole_barrier_eV": 0.3, "work_of_separation_J_per_m2": 0.6, "shortest_distance_across_A": 2.32, "interface_dipole_eV": 3.01}, "standard_errors": {}, "definitions": {"electron_barrier_eV": "The substrate's conduction edge less the Fermi level.", "hole_barrier_eV": "The Fermi level less the substrate's valence edge.", "work_of_separation_J_per_m2": "The energy to part the interface into two relaxed slabs, with the film still strained.", "shortest_distance_across_A": "The shortest distance between an atom of the substrate and one of the film.", "interface_dipole_eV": "How far joining raises the film's levels against the substrate's, from where a common vacuum level puts them."}, "search": ["the learned potential PET-MAD, with D3's dispersion, relaxed 32 placings, and has a work of separation of 0.73 J/m² for this one", "Cs₂PtC₂ ends, before relaxing and in one cell of its face, in Cs, PtC₂ at 1.6 Å", "NiSi ends, before relaxing and in one cell of its face, in Si, Ni at 0.6 Å, Ni at 1.3 Å, Si at 1.9 Å"], "other_endings": [], "bonding": "shortest distance across 2.32 Å (Si–Pt, the film's atom first); contacts within 1.17 times their covalent radii and 0.7 Å of both atoms' shortest: Si–Pt 1.1 per nm² at 2.32 Å, Ni–Cs 11.4 per nm² at 3.34–4.14 Å, Si–Cs 8.0 per nm² at 3.64–4.02 Å", "structure": {"cell_A": [[5.199, 0.0, 0.0], [0.0, 16.915, 0.0], [0.0, 0.0, 50.4]], "symbols": "Cs Pt C C Cs Cs Pt C C Cs Cs Pt C C Cs Cs Pt C C Cs Cs Pt C C Cs Cs Pt C C Cs Cs Pt C C Cs Cs Pt C C Cs Cs Pt C C Cs Cs Pt C C Cs Cs Pt C C Cs Cs Pt C C Cs Cs Pt C C Cs Cs Pt C C Cs Cs Pt C C Cs Si Ni Ni Si Si Ni Ni Si Si Ni Ni Si Si Ni Ni Si Si Ni Ni Si Si Ni Ni Si Si Ni Ni Si Si Ni Ni Si Si Ni Ni Si Si Ni Ni Si Si Ni Ni Si Si Ni Ni Si Si Ni Ni Si Si Ni Ni Si Si Ni Ni Si Si Ni Ni Si Si Ni Ni Si Si Ni Ni Si Si Ni Ni Si Si Ni Ni Si Si Ni Ni Si Si Ni Ni Si Si Ni Ni Si Si Ni Ni Si Si Ni Ni Si", "substrate_atoms": 75, "positions_from_the_learned_potential_A": [[3.61, 2.84, 6.65], [0.29, 0.01, 8.22], [3.52, 0.01, 8.25], [2.26, 0.01, 8.23], [1.43, 2.82, 9.9], [3.76, 5.64, 11.47], [0.0, 2.82, 13.1], [3.23, 2.82, 13.1], [1.96, 2.82, 13.1], [1.44, 0.0, 14.72], [3.76, 2.82, 16.35], [0.0, 0.0, 17.98], [3.23, 0.0, 17.98], [1.96, 0.0, 17.98], [1.44, 2.82, 19.61], [3.76, 5.64, 21.24], [0.0, 2.82, 22.86], [3.23, 2.82, 22.86], [1.96, 2.82, 22.86], [1.49, 16.91, 24.36], [3.71, 2.82, 26.07], [5.18, 16.9, 27.42], [3.21, 16.91, 27.46], [1.95, 0.01, 27.43], [1.32, 2.79, 29.2], [3.61, 8.48, 6.65], [0.29, 5.65, 8.22], [3.52, 5.65, 8.25], [2.26, 5.65, 8.23], [1.43, 8.46, 9.9], [3.76, 11.28, 11.47], [0.0, 8.46, 13.1], [3.23, 8.46, 13.1], [1.96, 8.46, 13.1], [1.44, 5.64, 14.72], [3.76, 8.46, 16.35], [0.0, 5.64, 17.98], [3.23, 5.64, 17.98], [1.96, 5.64, 17.98], [1.44, 8.46, 19.61], [3.76, 11.28, 21.24], [0.0, 8.46, 22.86], [3.23, 8.46, 22.86], [1.96, 8.46, 22.86], [1.48, 5.64, 24.38], [3.75, 8.51, 26.25], [5.14, 5.64, 27.47], [3.17, 5.63, 27.5], [1.91, 5.62, 27.48], [1.48, 8.15, 29.39], [3.61, 14.12, 6.65], [0.29, 11.29, 8.22], [3.52, 11.29, 8.25], [2.26, 11.29, 8.23], [1.43, 14.1, 9.9], [3.76, 16.91, 11.47], [0.0, 14.1, 13.1], [3.23, 14.1, 13.1], [1.96, 14.1, 13.1], [1.44, 11.28, 14.72], [3.76, 14.1, 16.35], [0.0, 11.28, 17.98], [3.23, 11.28, 17.98], [1.96, 11.28, 17.98], [1.44, 14.1, 19.61], [3.76, 16.91, 21.24], [0.0, 14.1, 22.86], [3.23, 14.1, 22.86], [1.96, 14.1, 22.86], [1.34, 11.28, 24.62], [3.74, 14.03, 26.24], [4.53, 11.31, 28.62], [2.56, 11.3, 28.32], [1.3, 11.31, 28.33], [1.51, 14.44, 29.4], [1.84, 1.28, 43.75], [0.36, 16.51, 43.45], [2.91, 16.51, 42.79], [4.49, 1.28, 42.37], [1.17, 16.51, 41.3], [2.78, 1.28, 40.82], [0.15, 1.28, 40.14], [3.72, 16.51, 39.59], [1.87, 1.28, 38.65], [0.23, 16.5, 38.11], [2.83, 16.5, 37.42], [4.47, 1.28, 36.88], [1.12, 16.48, 35.9], [2.74, 1.29, 35.37], [0.15, 1.3, 34.67], [3.81, 16.48, 34.28], [1.82, 1.32, 33.12], [0.39, 16.4, 32.77], [3.0, 16.5, 32.16], [4.57, 1.31, 32.15], [1.84, 4.67, 43.75], [0.36, 2.98, 43.45], [2.91, 2.98, 42.79], [4.49, 4.67, 42.37], [1.17, 2.97, 41.3], [2.78, 4.67, 40.82], [0.15, 4.67, 40.14], [3.72, 2.98, 39.59], [1.87, 4.66, 38.65], [0.23, 2.97, 38.11], [2.83, 2.97, 37.42], [4.47, 4.67, 36.88], [1.13, 2.98, 35.93], [2.75, 4.69, 35.38], [0.22, 4.7, 34.75], [3.8, 3.03, 34.23], [2.01, 4.72, 33.14], [0.3, 3.27, 32.65], [3.0, 2.91, 32.09], [4.12, 4.75, 31.5], [1.84, 8.05, 43.75], [0.36, 6.36, 43.45], [2.91, 6.36, 42.79], [4.49, 8.05, 42.37], [1.17, 6.36, 41.3], [2.78, 8.05, 40.82], [0.15, 8.05, 40.14], [3.72, 6.36, 39.59], [1.87, 8.05, 38.65], [0.23, 6.36, 38.11], [2.83, 6.36, 37.42], [4.47, 8.05, 36.88], [1.13, 6.39, 35.94], [2.75, 8.07, 35.36], [0.14, 8.09, 34.64], [3.8, 6.35, 34.22], [1.8, 8.22, 33.09], [0.3, 6.19, 32.65], [2.95, 6.55, 32.11], [4.5, 8.15, 32.21], [1.84, 11.43, 43.75], [0.36, 9.74, 43.45], [2.91, 9.74, 42.79], [4.49, 11.43, 42.37], [1.17, 9.74, 41.3], [2.78, 11.43, 40.82], [0.15, 11.43, 40.14], [3.72, 9.74, 39.59], [1.87, 11.43, 38.65], [0.23, 9.74, 38.11], [2.83, 9.74, 37.42], [4.47, 11.43, 36.88], [1.12, 9.73, 35.96], [2.75, 11.43, 35.44], [0.19, 11.43, 34.77], [3.79, 9.8, 34.22], [1.93, 11.41, 33.31], [0.28, 10.07, 32.57], [3.0, 9.91, 32.05], [4.46, 11.39, 30.94], [1.84, 14.82, 43.75], [0.36, 13.13, 43.45], [2.91, 13.12, 42.79], [4.49, 14.82, 42.37], [1.17, 13.12, 41.3], [2.78, 14.82, 40.82], [0.15, 14.81, 40.14], [3.72, 13.12, 39.59], [1.87, 14.81, 38.65], [0.23, 13.12, 38.11], [2.83, 13.12, 37.42], [4.47, 14.81, 36.88], [1.12, 13.12, 35.97], [2.75, 14.77, 35.36], [0.17, 14.72, 34.65], [3.79, 13.04, 34.19], [1.88, 14.62, 33.08], [0.28, 12.78, 32.55], [3.0, 12.86, 32.02], [4.38, 14.67, 32.12]], "relaxed_positions_A": [[3.61, 2.84, 6.65], [0.29, 0.01, 8.22], [3.52, 0.01, 8.25], [2.26, 0.01, 8.23], [1.43, 2.82, 9.9], [3.76, 5.64, 11.47], [0.0, 2.82, 13.1], [3.23, 2.82, 13.1], [1.96, 2.82, 13.1], [1.44, 0.0, 14.72], [3.76, 2.82, 16.35], [0.0, 0.0, 17.98], [3.23, 0.0, 17.98], [1.96, 0.0, 17.98], [1.44, 2.82, 19.61], [3.76, 5.64, 21.24], [0.0, 2.82, 22.86], [3.23, 2.82, 22.86], [1.96, 2.82, 22.86], [1.47, 16.94, 24.38], [3.75, 2.82, 26.04], [5.14, 16.91, 27.49], [3.18, 16.92, 27.51], [1.91, 0.02, 27.49], [1.46, 2.79, 29.16], [3.61, 8.48, 6.65], [0.29, 5.65, 8.22], [3.52, 5.65, 8.25], [2.26, 5.65, 8.23], [1.43, 8.46, 9.9], [3.76, 11.28, 11.47], [0.0, 8.46, 13.1], [3.23, 8.46, 13.1], [1.96, 8.46, 13.1], [1.44, 5.64, 14.72], [3.76, 8.46, 16.35], [0.0, 5.64, 17.98], [3.23, 5.64, 17.98], [1.96, 5.64, 17.98], [1.44, 8.46, 19.61], [3.76, 11.28, 21.24], [0.0, 8.46, 22.86], [3.23, 8.46, 22.86], [1.96, 8.46, 22.86], [1.46, 5.61, 24.41], [3.77, 8.45, 26.17], [5.06, 5.63, 27.56], [3.09, 5.63, 27.56], [1.82, 5.62, 27.54], [1.52, 8.18, 29.33], [3.61, 14.12, 6.65], [0.29, 11.29, 8.22], [3.52, 11.29, 8.25], [2.26, 11.29, 8.23], [1.43, 14.1, 9.9], [3.76, 16.91, 11.47], [0.0, 14.1, 13.1], [3.23, 14.1, 13.1], [1.96, 14.1, 13.1], [1.44, 11.28, 14.72], [3.76, 14.1, 16.35], [0.0, 11.28, 17.98], [3.23, 11.28, 17.98], [1.96, 11.28, 17.98], [1.44, 14.1, 19.61], [3.76, 16.91, 21.24], [0.0, 14.1, 22.86], [3.23, 14.1, 22.86], [1.96, 14.1, 22.86], [1.39, 11.28, 24.58], [3.77, 14.11, 26.16], [4.48, 11.32, 28.57], [2.51, 11.3, 28.29], [1.25, 11.31, 28.3], [1.55, 14.43, 29.33], [1.85, 1.28, 43.78], [0.37, 16.51, 43.48], [2.92, 16.51, 42.83], [4.5, 1.28, 42.41], [1.18, 16.51, 41.33], [2.79, 1.28, 40.86], [0.16, 1.28, 40.18], [3.73, 16.51, 39.63], [1.88, 1.28, 38.69], [0.24, 16.5, 38.15], [2.84, 16.5, 37.46], [4.48, 1.28, 36.92], [1.13, 16.48, 35.92], [2.77, 1.3, 35.38], [0.18, 1.3, 34.68], [3.82, 16.48, 34.29], [1.83, 1.29, 33.08], [0.37, 16.41, 32.76], [3.0, 16.43, 32.2], [4.54, 1.3, 32.11], [1.85, 4.67, 43.78], [0.37, 2.98, 43.48], [2.92, 2.98, 42.83], [4.5, 4.67, 42.41], [1.18, 2.97, 41.33], [2.79, 4.67, 40.86], [0.16, 4.67, 40.18], [3.73, 2.98, 39.63], [1.88, 4.66, 38.69], [0.24, 2.97, 38.15], [2.84, 2.97, 37.46], [4.48, 4.66, 36.92], [1.13, 2.98, 35.96], [2.77, 4.67, 35.42], [0.23, 4.7, 34.75], [3.82, 3.03, 34.22], [2.0, 4.73, 33.16], [0.3, 3.25, 32.64], [2.99, 2.94, 32.12], [4.16, 4.76, 31.52], [1.85, 8.05, 43.78], [0.37, 6.36, 43.48], [2.92, 6.36, 42.83], [4.5, 8.05, 42.41], [1.18, 6.36, 41.33], [2.79, 8.05, 40.86], [0.16, 8.05, 40.18], [3.73, 6.36, 39.63], [1.88, 8.05, 38.69], [0.24, 6.35, 38.15], [2.84, 6.36, 37.46], [4.48, 8.05, 36.92], [1.14, 6.4, 35.96], [2.77, 8.06, 35.37], [0.16, 8.08, 34.66], [3.82, 6.34, 34.24], [1.77, 8.25, 33.05], [0.3, 6.21, 32.65], [2.96, 6.56, 32.16], [4.51, 8.18, 32.23], [1.85, 11.43, 43.78], [0.37, 9.74, 43.48], [2.92, 9.74, 42.83], [4.5, 11.43, 42.41], [1.18, 9.74, 41.33], [2.79, 11.43, 40.86], [0.16, 11.43, 40.18], [3.73, 9.74, 39.63], [1.88, 11.43, 38.69], [0.24, 9.74, 38.15], [2.84, 9.74, 37.46], [4.48, 11.43, 36.92], [1.13, 9.72, 35.98], [2.75, 11.44, 35.48], [0.18, 11.42, 34.78], [3.8, 9.81, 34.22], [1.94, 11.42, 33.35], [0.28, 10.12, 32.52], [2.99, 9.96, 32.06], [4.45, 11.4, 30.88], [1.85, 14.82, 43.78], [0.37, 13.12, 43.48], [2.92, 13.12, 42.83], [4.5, 14.82, 42.41], [1.18, 13.12, 41.33], [2.79, 14.81, 40.86], [0.16, 14.81, 40.18], [3.73, 13.12, 39.63], [1.88, 14.81, 38.69], [0.24, 13.12, 38.15], [2.84, 13.12, 37.46], [4.48, 14.81, 36.92], [1.13, 13.12, 35.99], [2.77, 14.76, 35.38], [0.18, 14.73, 34.67], [3.8, 13.04, 34.19], [1.84, 14.6, 33.05], [0.27, 12.72, 32.51], [2.99, 12.85, 32.04], [4.42, 14.63, 32.13]], "largest_force_eV_per_A": 0.021}, "run_times": ["structure search with the learned potential PET-MAD and D3 (175 atoms): 274 s on 16 vCPUs (AMD EPYC).", "r²SCAN+rVV10 potentials and edges of a bulk crystal in our DFT code (5 atoms): 6 s on 16 vCPUs (AMD EPYC).", "HSE06 band edges of a bulk crystal in our DFT code (5 atoms): 8 s on 16 vCPUs (AMD EPYC).", "r²SCAN+rVV10 relaxation of a slab in our DFT code, 3 runs (75 to 175 atoms): 135 to 1,174 s each on 16 vCPUs (Intel Xeon).", "r²SCAN+rVV10 single point of a slab in our DFT code, 3 runs (75 to 175 atoms): 119 to 527 s each on 16 vCPUs (Intel Xeon)."]}